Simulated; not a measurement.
{"material": "I-43d Bi₄Si₃O₁₂(110) on Fm-3m PbSe(110)", "family": "junctions of semiconductors and insulators", "design": {"substrate": "PbSe", "film": "Bi4Si3O12", "fit": 1}, "method": "One abrupt interface between two stoichiometric slabs in vacuum, at 0 K, with the film strained to the substrate. Indices are on the axes of each space group's standard setting. Each crystal was relaxed beforehand in r²SCAN+rVV10 in VASP. The learned potential PET-MAD ranked its faces and endings, and with D3 chose the arrangement, and but for magnetic metals and some other magnets set the film's thinning and inner displacements and each slab's far face, which DFT holds as they are. r²SCAN+rVV10 in our DFT code (PAW, 480 eV, dipole correction) relaxed up to 6 Å on each side of the interface, and the same atoms of each slab alone, for up to three pairs of endings. The values are those of the pair with the highest work of separation less the cost of its two cuts, which is the potential's less what the bare slabs gain in DFT. Band edges are those of the unstrained bulk crystals in HSE06, plus any spin–orbit shift, lined up by the atoms' potentials in each slab's middle, and followed to the interface along any field there. The spin–orbit shifts of PbSe and Bi₄Si₃O₁₂ are HSE06's own, on that build. They're how far the whole zone's edges move, against the mean potential, when the coupling is turned on.", "check_against_measurements": {"summary": "The valence offsets were compared with published measurements on 103 pairs, whatever face was measured, and the conduction offsets on 40, many of them derived from measured gaps. They were 0.91 and 0.93 eV off (root mean square). Half of the valence offsets were within 0.38 eV, but 19 missed by over 1 eV, and the worst by 3.9 eV. Sorted afterwards, those with a face that is said to be made neutral by a partly filled plane, or with a warning of a field, did no better than predicting no change, and those with a gap of over 6 eV were about 1.2 eV off. The work and the dipole are unchecked. About a fifth of the library was added after this comparison: most of its magnets, ordered alloys and semimetals, every crystal of over 24 atoms, and those with Pr, Nd or a noble gas.", "properties": {"valence offset": {"bar": "missed, with a mean error in a change of 0.92 eV, against a bar of 0.35 and 1.76 for predicting no change", "least_change_taken_as_resolved": "0.95 eV"}, "conduction offset": {"bar": "missed, with a mean error in a change of 0.70 eV, against a bar of 0.35 and 1.42 for predicting no change", "least_change_taken_as_resolved": "0.95 eV"}}}, "known_limit": "Our DFT code often warns that a k-mesh, which is shifted off Γ, lacks the crystal's symmetry. For 107 bulk crystals with that warning, the HSE06 gaps were within 0.1 eV of VASP's. Its effect on the slabs is untested.", "warnings": ["Only those faces of Bi₄Si₃O₁₂ that have small cells were tried, so it may have one of lower energy.", "Nothing tests how far the two crystals would react in time, or whether this interface could be grown. Other faces, endings or oxygen contents can give very different values."], "caution": "Some of these results are doubtful; see the notes after them.", "substrate": {"formula": "PbSe", "space_group": "Fm-3m", "lattice_lengths_A": [6.145, 6.145, 6.145], "face": "(110)", "cells_in_the_ending": 1, "outer_planes_before_relaxing": "PbSe, PbSe at 2.2 Å", "on_the_relaxed_bare_face": "each element's outermost atom lies at a depth of 0.0 Å for Se and 0.0 Å for Pb", "hse06_gap_eV": 0.15, "r2scan_rvv10_gap_without_spin_orbit_coupling_eV": 0.57, "spin_orbit_coupling_included": true, "bare_ionisation_energy_eV": 4.61, "bare_electron_affinity_eV": 4.46}, "film": {"formula": "Bi4Si3O12", "space_group": "I-43d", "lattice_lengths_A": [10.239, 10.239, 10.239], "face": "(110)", "cells_in_the_ending": 1, "outer_planes_before_relaxing": "O, Bi at 0.6 Å, O at 1.1 Å, BiSiO₂ at 1.7 Å (the cut goes through a plane of Bi₂, and leaves it partly filled, with Bi)", "on_the_relaxed_bare_face": "each element's outermost atom lies at a depth of 0.0 Å for O, 0.8 Å for Bi and 1.3 Å for Si", "note": "The lattice lengths are the unstrained crystal's, and the bare levels the strained film's.", "hse06_gap_eV": 4.69, "r2scan_rvv10_gap_without_spin_orbit_coupling_eV": 4.54, "spin_orbit_coupling_included": true, "bare_ionisation_energy_eV": 7.2, "bare_electron_affinity_eV": 2.51}, "fit": "2 cells of Bi₄Si₃O₁₂(110) on 6 of PbSe(110), with [001] along [1-1-1], in 160.2 Å² and 322 atoms; the film is strained by +4.0% and +4.0% in the plane and −1.5% along its normal", "values": {"valence_offset_eV": -2.59, "conduction_offset_eV": 1.95, "work_of_separation_J_per_m2": 0.51, "shortest_distance_across_A": 2.34, "interface_dipole_eV": -0.01, "alignment": "straddling (type I), with the lower conduction edge in PbSe and the higher valence edge in PbSe"}, "standard_errors": {}, "definitions": {"valence_offset_eV": "The film's valence edge less the substrate's.", "conduction_offset_eV": "The film's conduction edge less the substrate's.", "work_of_separation_J_per_m2": "The energy to part the interface into two relaxed slabs, with the film still strained.", "shortest_distance_across_A": "The shortest distance between an atom of the substrate and one of the film.", "interface_dipole_eV": "How far joining raises the film's levels against the substrate's, from where a common vacuum level puts them."}, "search": ["the learned potential PET-MAD, with D3's dispersion, relaxed 32 placings, and has a work of separation of 0.53 J/m² for this one", "PbSe ends, before relaxing and in one cell of its face, in PbSe, PbSe at 2.2 Å", "Bi₄Si₃O₁₂ ends, before relaxing and in one cell of its face, in O, Bi at 0.6 Å, O at 1.1 Å, BiSiO₂ at 1.7 Å (the cut goes through a plane of Bi₂, and leaves it partly filled, with Bi)"], "other_endings": [], "bonding": "shortest distance across 2.34 Å (O–Pb, the film's atom first); contacts within 1.17 times their covalent radii and 0.7 Å of both atoms' shortest: O–Pb 3.1 per nm² at 2.34–2.43 Å, Bi–Se 1.9 per nm² at 2.72–2.92 Å", "structure": {"cell_A": [[8.69, 6.145, 0.0], [-8.69, 12.29, 0.0], [0.0, 0.0, 56.0]], "symbols": "Pb Se Pb Se Pb Se Pb Se Pb Se Pb Se Pb Se Pb Se Pb Se Pb Se Pb Se Pb Se Pb Se Pb Se Pb Se Pb Se Pb Se Pb Se Pb Se Pb Se Pb Se Pb Se Pb Se Pb Se Pb Se Pb Se Pb Se Pb Se Pb Se Pb Se Pb Se Pb Se Pb Se Pb Se Pb Se Pb Se Pb Se Pb Se Pb Se Pb Se Pb Se Pb Se Pb Se Pb Se Pb Se Pb Se Pb Se Pb Se Pb Se Pb Se Pb Se Pb Se Pb Se Pb Se Pb Se Pb Se Pb Se Pb Se Pb Se Pb Se Pb Se Pb Se Pb Se Pb Se Pb Se Pb Se O Bi O Si O O Bi O O Si O O Bi O O Si O O Bi Bi O O Si O O Bi O O Si O O Bi O O Si O O Bi Bi O O Si O O Bi O O Si O O Bi O O Si O O Bi Bi O O Si O O Bi O O Si O O Bi O O Si O O Bi Bi O O Si O O Bi O O Si O O Bi O O Si O Bi O O Bi O Si O O Bi O O Si O O Bi O O Si O O Bi Bi O O Si O O Bi O O Si O O Bi O O Si O O Bi Bi O O Si O O Bi O O Si O O Bi O O Si O O Bi Bi O O Si O O Bi O O Si O O Bi O O Si O O Bi Bi O O Si O O Bi O O Si O O Bi O O Si O Bi O", "substrate_atoms": 132, "positions_from_the_learned_potential_A": [[-4.34, 6.34, 7.14], [-4.35, 9.13, 7.11], [-2.18, 9.23, 9.05], [-2.17, 6.14, 9.07], [-4.34, 6.17, 11.46], [-4.34, 9.18, 11.46], [-2.17, 9.22, 13.54], [-2.17, 6.14, 13.54], [-4.35, 6.14, 15.71], [-4.35, 9.22, 15.71], [-2.17, 9.22, 17.88], [-2.17, 6.14, 17.88], [-4.35, 6.14, 20.06], [-4.35, 9.22, 20.06], [-2.17, 9.22, 22.23], [-2.17, 6.14, 22.23], [4.32, 12.31, 24.37], [-4.38, 9.18, 24.29], [-2.18, 9.21, 26.53], [-2.1, 6.13, 26.72], [-4.34, 6.42, 28.47], [-4.3, 9.18, 28.56], [-4.34, 12.49, 7.14], [-4.35, 15.28, 7.11], [-2.18, 15.37, 9.05], [-2.17, 12.28, 9.07], [-4.34, 12.32, 11.46], [-4.34, 15.33, 11.46], [-2.17, 15.36, 13.54], [-2.17, 12.29, 13.54], [-4.35, 12.29, 15.71], [-4.35, 15.36, 15.71], [-2.17, 15.36, 17.88], [-2.17, 12.29, 17.88], [-4.35, 12.29, 20.06], [-4.35, 15.36, 20.06], [-2.17, 15.36, 22.23], [-2.17, 12.29, 22.23], [-4.49, 12.35, 24.41], [-4.35, 15.34, 24.29], [-2.07, 15.43, 26.76], [-2.15, 12.28, 26.59], [-4.18, 12.13, 28.57], [-4.18, 15.26, 28.75], [0.0, 0.2, 7.14], [-0.0, 2.99, 7.11], [2.17, 3.08, 9.05], [-6.52, 12.28, 9.07], [0.0, 0.03, 11.46], [0.0, 3.04, 11.46], [2.17, 3.07, 13.54], [-6.52, 12.29, 13.54], [0.0, 0.0, 15.71], [0.0, 3.07, 15.71], [2.17, 3.07, 17.88], [-6.52, 12.29, 17.88], [0.0, 0.0, 20.06], [0.0, 3.07, 20.06], [2.17, 3.07, 22.23], [-6.52, 12.29, 22.23], [-8.63, 12.32, 24.48], [-0.0, 3.05, 24.39], [2.33, 3.04, 26.82], [-6.56, 12.31, 26.56], [8.46, 6.43, 29.41], [0.36, 3.02, 28.96], [0.0, 6.34, 7.14], [-0.0, 9.13, 7.11], [2.17, 9.23, 9.05], [2.17, 6.14, 9.07], [0.0, 6.17, 11.46], [0.0, 9.18, 11.46], [2.17, 9.22, 13.54], [2.17, 6.14, 13.54], [0.0, 6.14, 15.71], [0.0, 9.22, 15.71], [2.17, 9.22, 17.88], [2.17, 6.14, 17.88], [0.0, 6.14, 20.06], [0.0, 9.22, 20.06], [2.17, 9.22, 22.23], [2.17, 6.14, 22.23], [0.08, 6.12, 24.36], [-0.02, 9.2, 24.23], [2.1, 9.27, 26.47], [2.12, 6.17, 26.66], [0.14, 6.5, 28.63], [-0.02, 9.26, 28.49], [0.0, 12.49, 7.14], [-0.0, 15.28, 7.11], [-6.52, 9.23, 9.05], [2.17, 12.28, 9.07], [0.0, 12.32, 11.46], [0.0, 15.33, 11.46], [-6.52, 9.22, 13.54], [2.17, 12.29, 13.54], [0.0, 12.29, 15.71], [-0.0, 15.36, 15.71], [-6.52, 9.22, 17.88], [2.17, 12.29, 17.88], [0.0, 12.29, 20.06], [-0.0, 15.36, 20.06], [2.17, 15.36, 22.23], [2.17, 12.29, 22.23], [0.01, 12.35, 24.3], [0.0, 15.34, 24.31], [2.06, 15.4, 26.75], [2.23, 12.32, 26.6], [-0.33, 12.26, 28.79], [-0.05, 15.24, 28.74], [4.35, 6.34, 7.14], [4.34, 9.13, 7.11], [-2.18, 3.08, 9.05], [6.52, 6.14, 9.07], [4.35, 6.17, 11.46], [4.35, 9.18, 11.46], [-2.17, 3.07, 13.54], [6.52, 6.14, 13.54], [4.35, 6.14, 15.71], [4.35, 9.22, 15.71], [-2.17, 3.07, 17.88], [6.52, 6.14, 17.88], [4.35, 6.14, 20.06], [4.35, 9.22, 20.06], [-2.17, 3.07, 22.23], [6.52, 6.14, 22.23], [4.43, 6.2, 24.46], [4.44, 9.2, 24.35], [-1.86, 3.04, 26.83], [6.45, 6.18, 26.76], [4.59, 6.34, 28.96], [4.23, 9.18, 28.42], [3.54, 12.09, 48.89], [-4.95, 12.97, 48.14], [-6.57, 11.67, 47.86], [2.82, 12.66, 47.57], [1.28, 13.17, 47.65], [2.78, 1.98, 46.74], [-2.43, 8.12, 47.21], [-0.39, 17.73, 46.88], [-1.47, 12.14, 46.74], [-7.51, 11.27, 46.6], [-4.97, 7.63, 46.75], [1.36, 15.82, 46.21], [-0.08, 13.84, 46.26], [-4.08, 12.36, 46.1], [-3.11, 9.91, 46.32], [-2.68, 11.47, 45.91], [-2.31, 6.83, 45.58], [-7.09, 12.13, 45.26], [-5.53, 13.56, 44.64], [-5.48, 8.89, 45.05], [1.48, 13.53, 44.54], [-2.21, 11.34, 44.35], [-2.85, 6.56, 44.05], [-3.1, 14.18, 43.86], [-4.26, 7.36, 43.81], [8.31, 6.31, 43.78], [0.98, 1.89, 43.54], [-5.07, 11.92, 43.3], [0.99, 12.7, 43.16], [-1.7, 7.11, 43.02], [-0.49, 13.22, 42.76], [-2.56, 12.48, 42.6], [-5.72, 9.54, 42.52], [-7.69, 11.33, 42.5], [-6.08, 11.13, 42.3], [-1.35, 10.15, 41.98], [2.02, 12.88, 41.91], [-4.87, 7.87, 41.39], [-0.52, 15.54, 41.4], [-2.33, 5.2, 40.88], [-5.69, 11.69, 40.81], [-1.73, 9.59, 40.49], [-3.35, 9.79, 40.29], [-1.38, 8.0, 40.27], [1.79, 1.73, 40.19], [3.85, 11.68, 40.03], [-6.05, 8.66, 39.77], [-3.34, 5.02, 39.61], [-0.82, 1.25, 39.45], [-3.35, 12.64, 39.2], [-4.72, 10.94, 39.03], [0.14, 15.09, 38.96], [1.15, 3.42, 38.94], [1.51, 14.22, 38.73], [-6.54, 12.86, 38.41], [-2.83, 5.91, 38.34], [-1.15, 16.45, 37.82], [-1.15, 2.62, 37.83], [-2.83, 10.52, 37.32], [2.16, 14.4, 37.24], [-7.18, 12.68, 36.92], [-7.53, 11.09, 36.72], [0.14, 1.26, 36.7], [3.97, 12.48, 36.63], [-3.35, 8.03, 36.46], [-0.81, 15.12, 36.13], [-3.36, 9.61, 36.06], [-6.03, 13.28, 35.93], [-4.84, 10.15, 35.62], [1.77, 15.54, 35.47], [-1.38, 12.63, 35.36], [-3.4, 5.08, 35.45], [-1.8, 4.94, 35.13], [3.0, 13.19, 34.85], [-2.38, 9.79, 34.7], [-0.39, 1.74, 34.28], [-4.88, 12.42, 34.33], [-6.7, 11.41, 33.79], [-1.63, 5.35, 33.56], [2.9, 12.71, 33.29], [1.29, 12.88, 32.91], [-6.01, 14.08, 33.35], [-2.76, 8.43, 32.85], [-0.55, 17.89, 33.04], [-1.49, 11.97, 32.56], [-7.73, 11.28, 32.51], [-4.74, 7.43, 32.42], [0.95, 15.88, 32.1], [-0.16, 14.11, 31.94], [-4.03, 12.7, 31.96], [-3.31, 10.16, 31.86], [-2.77, 11.68, 31.59], [-7.34, 12.32, 31.31], [-5.62, 14.03, 31.07], [-2.34, 11.98, 30.06], [3.54, 2.87, 48.89], [3.74, 9.9, 48.14], [2.12, 8.6, 47.86], [2.82, 3.44, 47.57], [1.28, 3.95, 47.65], [2.78, 11.2, 46.74], [6.26, 5.05, 47.21], [-0.39, 8.51, 46.88], [-1.47, 2.92, 46.74], [1.18, 8.2, 46.6], [3.72, 4.55, 46.75], [1.36, 6.6, 46.21], [-0.08, 4.62, 46.26], [4.61, 9.28, 46.1], [5.58, 6.84, 46.32], [6.01, 8.4, 45.91], [-2.31, 16.04, 45.58], [1.6, 9.06, 45.26], [3.16, 10.48, 44.64], [3.21, 5.82, 45.05], [1.48, 4.31, 44.54], [6.48, 8.26, 44.35], [-2.85, 15.78, 44.05], [-3.1, 4.96, 43.86], [4.43, 4.29, 43.81], [-0.38, 9.38, 43.78], [0.98, 11.11, 43.54], [3.62, 8.85, 43.3], [0.99, 3.48, 43.16], [-1.7, 16.33, 43.02], [-0.49, 4.0, 42.76], [6.13, 9.41, 42.6], [2.97, 6.47, 42.52], [1.0, 8.26, 42.5], [2.61, 8.06, 42.3], [7.34, 7.07, 41.98], [2.02, 3.66, 41.91], [3.82, 4.8, 41.39], [-0.52, 6.33, 41.4], [-2.33, 14.42, 40.88], [3.0, 8.61, 40.81], [6.96, 6.52, 40.49], [5.34, 6.72, 40.29], [-1.38, 17.22, 40.27], [1.79, 10.95, 40.19], [-4.84, 14.76, 40.03], [2.64, 5.58, 39.77], [-3.34, 14.23, 39.61], [-0.82, 10.47, 39.45], [5.34, 9.57, 39.2], [3.97, 7.87, 39.03], [0.14, 5.87, 38.96], [1.15, 12.63, 38.94], [1.51, 5.0, 38.73], [2.16, 9.79, 38.41], [-2.83, 15.13, 38.34], [-1.15, 7.23, 37.82], [-1.15, 11.84, 37.83], [5.86, 7.45, 37.32], [2.16, 5.18, 37.24], [1.51, 9.61, 36.92], [1.16, 8.02, 36.72], [0.14, 10.48, 36.7], [3.97, 3.26, 36.63], [5.34, 4.96, 36.46], [-0.85, 5.88, 36.07], [5.32, 6.55, 36.11], [2.65, 10.2, 35.9], [3.86, 7.1, 35.64], [1.77, 6.37, 35.45], [-1.42, 3.34, 35.35], [-3.33, 14.45, 35.33], [-1.72, 14.21, 35.12], [3.28, 4.13, 34.69], [6.42, 6.64, 34.87], [-0.44, 10.98, 34.19], [3.87, 9.38, 34.37], [2.0, 8.31, 33.84], [-1.31, 14.75, 33.62], [2.58, 3.45, 33.41], [0.95, 3.77, 33.5], [3.16, 11.07, 33.1], [6.14, 4.99, 33.46], [-0.38, 9.01, 32.8], [-1.45, 2.36, 32.47], [1.0, 8.15, 32.54], [3.19, 3.79, 31.95], [0.68, 6.58, 32.34], [-0.33, 4.74, 32.07], [4.79, 9.02, 31.78], [5.32, 6.52, 32.34], [5.96, 7.86, 31.66], [1.8, 8.67, 31.22], [3.24, 10.11, 30.87], [6.39, 7.4, 30.16]], "relaxed_positions_A": [[-4.34, 6.34, 7.14], [-4.35, 9.13, 7.11], [-2.18, 9.23, 9.05], [-2.17, 6.14, 9.07], [-4.34, 6.17, 11.46], [-4.34, 9.18, 11.46], [-2.17, 9.22, 13.54], [-2.17, 6.14, 13.54], [-4.35, 6.14, 15.71], [-4.35, 9.22, 15.71], [-2.17, 9.22, 17.88], [-2.17, 6.14, 17.88], [-4.35, 6.14, 20.06], [-4.35, 9.22, 20.06], [-2.17, 9.22, 22.23], [-2.17, 6.14, 22.23], [4.32, 12.39, 24.34], [-4.38, 9.21, 24.32], [-2.19, 9.23, 26.56], [-2.13, 6.12, 26.69], [-4.34, 6.42, 28.48], [-4.3, 9.19, 28.62], [-4.34, 12.49, 7.14], [-4.35, 15.28, 7.11], [-2.18, 15.37, 9.05], [-2.17, 12.28, 9.07], [-4.34, 12.32, 11.46], [-4.34, 15.33, 11.46], [-2.17, 15.36, 13.54], [-2.17, 12.29, 13.54], [-4.35, 12.29, 15.71], [-4.35, 15.36, 15.71], [-2.17, 15.36, 17.88], [-2.17, 12.29, 17.88], [-4.35, 12.29, 20.06], [-4.35, 15.36, 20.06], [-2.17, 15.36, 22.23], [-2.17, 12.29, 22.23], [-4.48, 12.34, 24.41], [-4.35, 15.34, 24.37], [-2.0, 15.43, 26.67], [-2.15, 12.29, 26.6], [-4.16, 12.12, 28.61], [-4.05, 15.33, 28.78], [0.0, 0.2, 7.14], [-0.0, 2.99, 7.11], [2.17, 3.08, 9.05], [-6.52, 12.28, 9.07], [0.0, 0.03, 11.46], [0.0, 3.04, 11.46], [2.17, 3.07, 13.54], [-6.52, 12.29, 13.54], [0.0, 0.0, 15.71], [0.0, 3.07, 15.71], [2.17, 3.07, 17.88], [-6.52, 12.29, 17.88], [0.0, 0.0, 20.06], [0.0, 3.07, 20.06], [2.17, 3.07, 22.23], [-6.52, 12.29, 22.23], [-8.61, 12.32, 24.45], [0.03, 3.06, 24.41], [2.38, 3.07, 26.86], [-6.58, 12.33, 26.59], [8.49, 6.45, 29.38], [0.71, 3.01, 29.35], [0.0, 6.34, 7.14], [-0.0, 9.13, 7.11], [2.17, 9.23, 9.05], [2.17, 6.14, 9.07], [0.0, 6.17, 11.46], [0.0, 9.18, 11.46], [2.17, 9.22, 13.54], [2.17, 6.14, 13.54], [0.0, 6.14, 15.71], [0.0, 9.22, 15.71], [2.17, 9.22, 17.88], [2.17, 6.14, 17.88], [0.0, 6.14, 20.06], [0.0, 9.22, 20.06], [2.17, 9.22, 22.23], [2.17, 6.14, 22.23], [0.08, 6.16, 24.32], [-0.03, 9.21, 24.26], [2.03, 9.28, 26.5], [2.11, 6.16, 26.66], [0.11, 6.46, 28.59], [-0.04, 9.24, 28.57], [0.0, 12.49, 7.14], [-0.0, 15.28, 7.11], [-6.52, 9.23, 9.05], [2.17, 12.28, 9.07], [0.0, 12.32, 11.46], [0.0, 15.33, 11.46], [-6.52, 9.22, 13.54], [2.17, 12.29, 13.54], [0.0, 12.29, 15.71], [0.0, 15.36, 15.71], [-6.52, 9.22, 17.88], [2.17, 12.29, 17.88], [0.0, 12.29, 20.06], [0.0, 15.36, 20.06], [2.17, 15.36, 22.23], [2.17, 12.29, 22.23], [0.01, 12.35, 24.28], [0.02, 15.34, 24.34], [2.09, 15.45, 26.76], [2.21, 12.33, 26.62], [-0.3, 12.28, 28.76], [-0.03, 15.27, 28.74], [4.35, 6.34, 7.14], [4.34, 9.13, 7.11], [-2.18, 3.08, 9.05], [6.52, 6.14, 9.07], [4.35, 6.17, 11.46], [4.35, 9.18, 11.46], [-2.17, 3.07, 13.54], [6.52, 6.14, 13.54], [4.35, 6.14, 15.71], [4.35, 9.22, 15.71], [-2.17, 3.07, 17.88], [6.52, 6.14, 17.88], [4.35, 6.14, 20.06], [4.35, 9.22, 20.06], [-2.17, 3.07, 22.23], [6.52, 6.14, 22.23], [4.43, 6.13, 24.41], [4.48, 9.2, 24.45], [-2.11, 3.04, 26.45], [6.42, 6.18, 26.7], [4.6, 6.36, 28.93], [4.23, 9.18, 28.38], [3.54, 12.08, 48.81], [-4.95, 12.96, 48.05], [-6.57, 11.66, 47.78], [2.82, 12.65, 47.49], [1.28, 13.16, 47.57], [2.78, 1.97, 46.66], [-2.43, 8.11, 47.13], [-0.39, 17.72, 46.8], [-1.47, 12.13, 46.66], [-7.51, 11.26, 46.52], [-4.97, 7.62, 46.66], [1.36, 15.81, 46.13], [-0.08, 13.83, 46.17], [-4.08, 12.35, 46.01], [-3.11, 9.9, 46.23], [-2.68, 11.46, 45.82], [-2.31, 6.82, 45.49], [-7.09, 12.12, 45.17], [-5.53, 13.55, 44.56], [-5.48, 8.88, 44.96], [1.47, 13.52, 44.45], [-2.21, 11.33, 44.27], [-2.85, 6.56, 43.97], [-3.1, 14.17, 43.78], [-4.26, 7.35, 43.72], [8.31, 6.3, 43.69], [0.98, 1.88, 43.46], [-5.07, 11.91, 43.21], [0.99, 12.69, 43.08], [-1.7, 7.11, 42.94], [-0.5, 13.21, 42.68], [-2.56, 12.47, 42.51], [-5.72, 9.53, 42.43], [-7.69, 11.32, 42.42], [-6.08, 11.12, 42.21], [-1.35, 10.14, 41.9], [2.02, 12.87, 41.82], [-4.87, 7.86, 41.3], [-0.52, 15.54, 41.32], [-2.33, 5.19, 40.8], [-5.69, 11.68, 40.72], [-1.73, 9.58, 40.41], [-3.35, 9.78, 40.2], [-1.38, 7.99, 40.19], [1.78, 1.72, 40.11], [3.85, 11.68, 39.94], [-6.05, 8.65, 39.68], [-3.34, 5.01, 39.53], [-0.82, 1.24, 39.37], [-3.35, 12.63, 39.11], [-4.72, 10.94, 38.94], [0.14, 15.08, 38.88], [1.15, 3.41, 38.85], [1.51, 14.21, 38.65], [-6.54, 12.85, 38.33], [-2.83, 5.91, 38.25], [-1.15, 16.44, 37.74], [-1.15, 2.61, 37.75], [-2.83, 10.51, 37.23], [2.16, 14.39, 37.16], [-7.18, 12.67, 36.84], [-7.53, 11.08, 36.64], [0.14, 1.25, 36.61], [3.97, 12.47, 36.54], [-3.35, 8.02, 36.37], [-0.82, 15.1, 36.09], [-3.35, 9.6, 35.96], [-6.03, 13.29, 35.86], [-4.84, 10.13, 35.54], [1.8, 15.55, 35.37], [-1.39, 12.62, 35.31], [-3.4, 5.04, 35.42], [-1.8, 4.92, 35.09], [3.0, 13.18, 34.78], [-2.35, 9.76, 34.63], [-0.39, 1.75, 34.17], [-4.93, 12.48, 34.13], [-6.76, 11.44, 33.71], [-1.68, 5.35, 33.53], [2.91, 12.71, 33.22], [1.32, 12.9, 32.8], [-6.11, 14.11, 33.3], [-2.73, 8.43, 32.75], [-0.6, 17.89, 32.9], [-1.46, 11.95, 32.52], [-7.76, 11.28, 32.4], [-4.7, 7.43, 32.38], [0.95, 15.85, 32.08], [-0.18, 14.11, 31.87], [-4.01, 12.7, 31.92], [-3.32, 10.16, 31.84], [-2.78, 11.69, 31.57], [-7.39, 12.28, 31.18], [-5.7, 14.25, 30.84], [-2.3, 11.96, 30.03], [3.54, 2.87, 48.81], [3.74, 9.89, 48.05], [2.12, 8.59, 47.78], [2.82, 3.44, 47.49], [1.28, 3.95, 47.57], [2.78, 11.19, 46.66], [6.26, 5.04, 47.13], [-0.39, 8.5, 46.8], [-1.47, 2.92, 46.66], [1.18, 8.19, 46.52], [3.72, 4.54, 46.66], [1.36, 6.59, 46.13], [-0.08, 4.61, 46.17], [4.61, 9.27, 46.01], [5.58, 6.83, 46.23], [6.01, 8.39, 45.82], [-2.31, 16.04, 45.49], [1.6, 9.05, 45.17], [3.16, 10.47, 44.56], [3.21, 5.81, 44.96], [1.47, 4.3, 44.45], [6.48, 8.25, 44.27], [-2.85, 15.77, 43.97], [-3.1, 4.95, 43.78], [4.43, 4.28, 43.72], [-0.38, 9.37, 43.69], [0.98, 11.1, 43.46], [3.62, 8.84, 43.21], [0.99, 3.47, 43.08], [-1.7, 16.32, 42.94], [-0.5, 3.99, 42.68], [6.13, 9.4, 42.51], [2.97, 6.46, 42.43], [1.0, 8.25, 42.42], [2.61, 8.05, 42.21], [7.34, 7.06, 41.9], [2.02, 3.65, 41.82], [3.82, 4.79, 41.3], [-0.52, 6.32, 41.32], [-2.33, 14.41, 40.8], [3.0, 8.6, 40.72], [6.96, 6.51, 40.41], [5.34, 6.71, 40.2], [-1.38, 17.21, 40.19], [1.78, 10.94, 40.11], [-4.84, 14.75, 39.94], [2.64, 5.58, 39.68], [-3.34, 14.22, 39.53], [-0.82, 10.46, 39.37], [5.34, 9.56, 39.11], [3.97, 7.86, 38.94], [0.14, 5.86, 38.88], [1.15, 12.62, 38.85], [1.51, 5.0, 38.65], [2.15, 9.78, 38.33], [-2.83, 15.12, 38.25], [-1.15, 7.22, 37.74], [-1.15, 11.83, 37.75], [5.86, 7.44, 37.23], [2.16, 5.17, 37.16], [1.51, 9.6, 36.84], [1.16, 8.01, 36.64], [0.14, 10.47, 36.61], [3.97, 3.25, 36.54], [5.34, 4.95, 36.37], [-0.86, 5.85, 36.04], [5.32, 6.53, 36.02], [2.65, 10.19, 35.83], [3.86, 7.09, 35.58], [1.79, 6.37, 35.35], [-1.4, 3.33, 35.31], [-3.34, 14.47, 35.25], [-1.73, 14.21, 35.06], [3.22, 4.14, 34.65], [6.41, 6.63, 34.77], [-0.42, 10.97, 34.1], [3.87, 9.41, 34.26], [2.01, 8.34, 33.8], [-1.3, 14.74, 33.57], [2.53, 3.46, 33.35], [0.89, 3.78, 33.41], [3.15, 11.08, 33.04], [6.1, 5.02, 33.33], [-0.32, 9.04, 32.7], [-1.5, 2.41, 32.43], [1.02, 8.13, 32.5], [3.18, 3.87, 31.93], [0.67, 6.55, 32.45], [-0.39, 4.77, 32.0], [4.77, 9.1, 31.69], [5.27, 6.59, 32.26], [5.93, 7.92, 31.58], [1.87, 8.49, 31.15], [3.15, 10.05, 30.72], [6.4, 7.46, 30.1]], "largest_force_eV_per_A": 0.129}, "notes_on_the_results": {"warnings": ["Spin–orbit coupling may close or invert PbSe's gap, so its edges may be out by a few tenths of an eV.", "Bi₄Si₃O₁₂'s bare levels, and so the dipole, are those of its partly filled plane, and may be far from a real surface's. So may the line-up, where the crystals hardly bond.", "Alone, the slab of Bi₄Si₃O₁₂ has rearranged, moving an atom of O by 1.3 Å. Its bare levels are that slab's, and the work is measured against it.", "The comparison with measurements had no search of the whole zone, and took every spin–orbit shift from r²SCAN, so it doesn't test how the edges of PbSe and Bi₄Si₃O₁₂ are found here."]}, "run_times": ["structure search with the learned potential PET-MAD and D3 (322 atoms): 1,425 s on 16 vCPUs (AMD EPYC).", "r²SCAN+rVV10 potentials and edges of a bulk crystal in our DFT code, 2 runs (2 to 38 atoms): 4 to 25 s each on 16 vCPUs (AMD EPYC).", "HSE06 band edges of a bulk crystal in our DFT code (2 atoms): 6 s on 16 vCPUs (AMD EPYC).", "HSE06 band edges of a bulk crystal in our DFT code (38 atoms): 42 s on 60 vCPUs (AMD EPYC).", "r²SCAN+rVV10 relaxation of a slab in our DFT code (322 atoms): 2,482 s on 60 vCPUs (Intel Xeon).", "r²SCAN+rVV10 single point of a slab in our DFT code (322 atoms): 272 s on 60 vCPUs (AMD EPYC).", "r²SCAN+rVV10 relaxation of a slab in our DFT code, 2 runs (132 to 190 atoms): 119 to 343 s each on 16 vCPUs (AMD EPYC).", "r²SCAN+rVV10 single point of a slab in our DFT code, 2 runs (132 to 190 atoms): 142 to 186 s each on 16 vCPUs (AMD EPYC, Intel Xeon).", "HSE06 band edges of PbSe, at listed points and over the zone, in our DFT code (2 atoms): 9 s on 16 vCPUs (Intel Xeon).", "HSE06 band edges of PbSe over the zone, without and with spin–orbit coupling, each started from r²SCAN, in our DFT code (2 atoms): 41 s on 16 vCPUs (Intel Xeon).", "HSE06 band edges of Bi₄Si₃O₁₂, at listed points and over the zone, in our DFT code (38 atoms): 83 s on 16 vCPUs (Intel Xeon).", "HSE06 band edges of Bi₄Si₃O₁₂ over the zone, without and with spin–orbit coupling, each started from r²SCAN, in our DFT code (38 atoms): 3,776 s on 16 vCPUs (Intel Xeon)."]}